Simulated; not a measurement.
{"property": "how strain changes a point defect's energies", "host": "α-Al2O3", "formula": "Al2O3", "defect": "an interstitial O paired with an interstitial O", "symbol": "O_i–O_i", "method": "Plane-wave PAW DFT, in a supercell of 190 sites with one k-point away from Γ, Gaussian smearing of 0.01 eV and no symmetry, at 0 K and without vibrations, dispersion or spin–orbit coupling. Each charge starts from its own lowest site, structure and spin, which a search of many sites, rebonded shapes and random moves had found in r²SCAN and HSE06, without strain and with an older build. HSE06 relaxed the atoms to 0.005 eV/Å without strain, and to 0.01 at each strain of the series. DD-r²SCAN and r²SCAN each moved the atoms again, without strain. Each method has its own lattice and elastic constants, and its cutoff's middle is 510 eV in HSE06, 570 eV in DD-r²SCAN and 570 eV in r²SCAN. DD-r²SCAN is a dielectric-dependent global hybrid on r²SCAN, whose 32.2% of exact exchange is the inverse of r²SCAN's optical permittivity. G₀W₀ gives only the slope of the host's gap, on r²SCAN's orbitals and lattice and among 4×4×4 k-points. Each relaxed cell was searched for lower electronic states, with an open shell's net spin held. A strained one starts from the unstrained structure and magnetic order, so another form may come lower under strain. Dipoles come from the stress less the perfect supercell's, averaged over the defect's own symmetry. Charged formation energies have Kumagai and Oba's correction, with r²SCAN's static permittivity and its slope in the strain. Their dipoles take the band edge's own slope, in place of the program's estimated offset.", "known_error": "Against measurements, and as a share of their mean size, HSE06 missed the volumes of 12 dopants in Si, Ge, GaAs and diamond by 20% on average, the pressure shifts of 16 levels in Si, Ge, GaAs and InP by 19%, and the traceless dipoles of 6 defects in Si and diamond by 26%, with every clear sign right. Most of those levels' shifts are largely the band's own. No other host was checked, and so no oxide or nitride.", "definitions": "Strain and stress are positive in tension. The conventional cell's a lies along x and its b in the plane of x and y, and tensors are listed as xx, yy, zz, yz, xz and xy. The elastic dipole is minus the formation energy's slope in the strain, with the atoms' chemical potentials fixed. The relaxation volume is that energy's slope in the pressure, where 1 Å³ is 6.24 meV/GPa. It's the crystal's change of volume at a fixed number of sites. An atom's listed neighbours are only its nearest, and may leave out bonds that are over about a tenth longer. A charged defect's values depend on where its electrons go, and have the Fermi level tied to the valence band's top unless they name the conduction band. Where a strain splits either edge, dipoles and slopes take its mean, while the series takes the highest valence state and the lowest conduction one. Under biaxial strain the crystal is a film on the named plane with a free face, and under uniaxial stress a bar along the named direction with free sides, both by linear elasticity. Slopes are for the printed orientation under each equivalent plane or direction. The series takes at each sign the one that lowers the energy most, as if the defect could turn. Each charge is oriented and turned by itself, so the difference of two charges' printed slopes needn't be a level's. The values hold only for the printed form and its copies under the host's symmetry. Any form on an unlike site or along an unlike bond wasn't strained, though it can lie close in energy and have slopes of the other sign.", "notes": ["By the search it can also take the charge -4 and -2, at which it wasn't strained.", "All the methods share a supercell and k-point that needn't have the host's symmetry. Where an unpaired electron has nearly equal orbitals to choose from, that can pick one or turn the dipole."], "host_crystal": {"space_group": "R-3c", "a_b_c_Å": {"HSE06": [4.753, 4.753, 12.98], "DD-r²SCAN": [4.719, 4.719, 12.89], "r²SCAN": [4.759, 4.759, 12.996]}, "volume_per_atom_Å3": {"HSE06": 8.46, "DD-r²SCAN": 8.29, "r²SCAN": 8.5}, "bulk_modulus_GPa": {"HSE06": 258, "DD-r²SCAN": 277, "r²SCAN": 255}, "elastic_constants_in_HSE06_GPa": {"C11": 500, "C12": 166, "C13": 121, "C14": 21, "C24": -21, "C33": 503, "C44": 150, "C56": 21, "C66": 167}, "band_gap_eV": {"HSE06": 8.17, "DD-r²SCAN": 10.51, "r²SCAN": 7.15}, "gap_under_pressure_meV_per_GPa": {"HSE06": 51.3, "DD-r²SCAN": 50.2, "r²SCAN": 49.6, "G₀W₀": 56.8}, "dipole_to_add_per_unit_charge_for_the_conduction_band_in_HSE06_eV": [17.6, 17.6, 5.3, 0.0, 0.0, 0.0]}, "states": [{"charge": 2, "net_spin_μB": 2, "structure_in_HSE06": {"point_group_within_0.04_Å": "1", "in_words": "One O has 1 O at 1.30 Å and 1 Al at 1.79 Å, and lies 0.77 Å from a site of O, which in the perfect crystal has 4 neighbours at a mean 1.91 Å. One O has 1 O at 1.30 Å and 1 Al at 1.80 Å, and lies 0.69 Å from a site of O, which in the perfect crystal has 4 neighbours at a mean 1.91 Å. One O lies between the sites, with 1 O at 1.37 Å and 2 Al at 1.84 to 1.85 Å. The host's other largest moves are Al by 0.52 Å, O by 0.44 Å, O by 0.38 Å and Al by 0.37 Å. The largest moments, in μB, are 0.61 on O, 0.48 on O, 0.34 on O and 0.21 on O.", "nearest_atoms_Å": ["O 1.39 -0.31 0.07", "O -0.80 -0.43 -0.31", "O -0.59 0.73 0.24", "O 2.08 -1.48 -0.01", "Al -1.43 -1.49 0.98", "Al -1.43 1.76 -0.98", "Al 1.08 0.12 1.83", "Al 1.12 0.24 -1.68", "O 1.85 1.68 -0.26"]}, "Bader_charges_and_volumes_in_HSE06": "O -0.46 e and 8.2 Å³; O -0.56 e and 8.5 Å³; O -0.77 e and 8.3 Å³; the perfect host's Al +2.59 e and 3.1 Å³; the perfect host's O -1.72 e and 12.0 Å³", "elastic_dipole_eV": {"HSE06": [29.1, 37.2, 44.2, -6.5, 0.8, -2.8], "DD-r²SCAN": [31.0, 40.1, 45.9, -6.3, 0.5, -2.7], "r²SCAN": [27.9, 37.2, 44.4, -6.0, 1.1, -3.0]}, "relaxation_volume_Å3": {"HSE06": 23.1, "DD-r²SCAN": 22.7, "r²SCAN": 23.1}, "relaxation_volume_with_the_Fermi_level_at_the_conduction_band_Å3": {"HSE06": 39.5, "DD-r²SCAN": 38.8, "r²SCAN": 39.0}, "slopes_of_the_formation_energy": {"meV_per_%_of_biaxial_strain": {"(0 0 1)": {"HSE06": -449, "DD-r²SCAN": -490, "r²SCAN": -442}}, "meV_per_%_of_strain_under_uniaxial_stress": {"[1 0 0]": {"HSE06": -117, "DD-r²SCAN": -125, "r²SCAN": -107}, "[0 1 0]": {"HSE06": -211, "DD-r²SCAN": -228, "r²SCAN": -216}, "[1 1 0]": {"HSE06": -145, "DD-r²SCAN": -166, "r²SCAN": -144}}}}, {"charge": 1, "net_spin_μB": 1, "structure_in_HSE06": {"point_group_within_0.04_Å": "1", "in_words": "One O lies between the sites, with 1 O at 1.31 Å and 1 Al at 1.77 Å. One O has 1 O at 1.31 Å and 1 Al at 1.82 Å, and lies 0.59 Å from a site of O, which in the perfect crystal has 4 neighbours at a mean 1.91 Å. One O has 1 O at 1.38 Å and 2 Al at 1.80 to 1.83 Å, and lies 0.76 Å from a site of O, which in the perfect crystal has 4 neighbours at a mean 1.91 Å. In all, the count of empty sites is 0, and that of guests and atoms off their own sites 4. The host's other largest moves are Al by 0.34 Å and Al by 0.30 Å. The largest moments, in μB, are 0.50 on O and 0.26 on O.", "nearest_atoms_Å": ["O 0.68 -0.21 0.09", "O 1.76 -1.04 -0.09", "O -1.41 0.06 -0.26", "O -1.02 1.19 0.27", "Al -1.90 -0.98 1.09", "Al 0.61 0.76 1.61", "Al -1.92 2.27 -0.90", "Al 0.62 0.76 -1.47"]}, "Bader_charges_and_volumes_in_HSE06": "O -0.43 e and 7.9 Å³; O -0.64 e and 8.5 Å³; O -0.90 e and 8.2 Å³", "elastic_dipole_eV": {"HSE06": [26.4, 37.4, 33.6, -3.9, 1.2, -2.5], "DD-r²SCAN": [28.1, 39.0, 34.7, -4.3, 1.0, -2.6], "r²SCAN": [26.1, 36.9, 33.6, -3.2, 1.2, -2.3]}, "relaxation_volume_Å3": {"HSE06": 20.2, "DD-r²SCAN": 19.7, "r²SCAN": 20.2}, "relaxation_volume_with_the_Fermi_level_at_the_conduction_band_Å3": {"HSE06": 28.4, "DD-r²SCAN": 27.7, "r²SCAN": 28.2}, "slopes_of_the_formation_energy": {"meV_per_%_of_biaxial_strain": {"(0 0 1)": {"HSE06": -476, "DD-r²SCAN": -503, "r²SCAN": -471}}, "meV_per_%_of_strain_under_uniaxial_stress": {"[1 0 0]": {"HSE06": -103, "DD-r²SCAN": -115, "r²SCAN": -103}, "[0 1 0]": {"HSE06": -229, "DD-r²SCAN": -240, "r²SCAN": -226}, "[1 1 0]": {"HSE06": -169, "DD-r²SCAN": -178, "r²SCAN": -170}}}}, {"charge": 0, "net_spin_μB": 0, "structure_in_HSE06": {"point_group_within_0.1_Å": "2", "in_words": "One O has 1 O at 1.35 Å and 2 Al at 1.74 to 1.80 Å, and lies 0.66 Å from a site of O, which in the perfect crystal has 4 neighbours at a mean 1.91 Å. One O has 1 O at 1.35 Å and 2 Al at 1.75 to 1.80 Å, and lies 0.69 Å from a site of O, which in the perfect crystal has 4 neighbours at a mean 1.91 Å. One O has 1 O at 1.35 Å and 2 Al at 1.74 to 1.80 Å, and lies 0.67 Å from a site of O, which in the perfect crystal has 4 neighbours at a mean 1.91 Å. In all, the count of empty sites is 0, and that of guests and atoms off their own sites 4.", "nearest_atoms_Å": ["O -1.02 -0.47 -0.63", "O -1.18 -0.80 0.67", "O 0.92 0.64 0.63", "O 1.28 0.62 -0.67", "Al -2.08 0.86 -0.99", "Al 0.29 2.22 1.00", "Al -2.11 -2.24 0.99", "Al 0.48 -0.69 -1.60", "Al 0.36 -0.77 1.60"]}, "Bader_charges_and_volumes_in_HSE06": "O -0.89 e and 8.8 Å³; O -0.90 e and 8.9 Å³; O -0.89 e and 8.7 Å³", "elastic_dipole_eV": {"HSE06": [29.2, 31.7, 58.3, -4.9, -8.6, -2.1], "DD-r²SCAN": [30.0, 32.5, 61.7, -5.2, -9.1, -2.2], "r²SCAN": [28.8, 31.1, 58.8, -4.9, -8.5, -2.0]}, "relaxation_volume_Å3": {"HSE06": 25.1, "DD-r²SCAN": 24.4, "r²SCAN": 25.2}, "slopes_of_the_formation_energy": {"meV_per_%_of_biaxial_strain": {"(0 0 1)": {"HSE06": -328, "DD-r²SCAN": -328, "r²SCAN": -321}}, "meV_per_%_of_strain_under_uniaxial_stress": {"[1 0 0], [1 1 0]": {"HSE06": -108, "DD-r²SCAN": -109, "r²SCAN": -108}, "[0 1 0]": {"HSE06": -128, "DD-r²SCAN": -129, "r²SCAN": -125}}}}], "levels": [{"transition": "(+2/+1)", "above_the_valence_band_eV": {"HSE06": 0.97, "DD-r²SCAN": 1.96, "r²SCAN": 0.31}, "growth_of_its_distance_from_the_valence_band_meV_per_GPa": {"HSE06": -18, "DD-r²SCAN": -19, "r²SCAN": -18}, "growth_of_its_distance_from_the_conduction_band_meV_per_GPa": {"HSE06": 69, "DD-r²SCAN": 69, "r²SCAN": 67}}, {"transition": "(+1/0)", "above_the_valence_band_eV": {"HSE06": 1.41, "DD-r²SCAN": 2.4, "r²SCAN": 0.84}, "growth_of_its_distance_from_the_valence_band_meV_per_GPa": {"HSE06": 31, "DD-r²SCAN": 29, "r²SCAN": 31}, "growth_of_its_distance_from_the_conduction_band_meV_per_GPa": {"HSE06": 21, "DD-r²SCAN": 21, "r²SCAN": 19}}], "agreement_of_the_methods": "Each of the defect's volumes and slopes has 3 methods. Of the 20 that aren't close to zero, they agree on every sign, and their range is a median 5% of the largest size. They agree on the order of the charges' volumes.", "series_in_HSE06": {"hydrostatic_pressure": {"volume_change_%": [-1.5, 0.0, 1.5], "pressure_GPa": [3.99, 0.0, -3.74], "band_gap_eV": [8.369, 8.17, 7.973], "charge_+2": {"change_in_formation_energy_meV": [562, 0, -549], "the_same_at_the_conduction_band_meV": [960, 0, -943], "mean_distance_from_O_to_its_1_nearest_O_Å": [1.322, 1.323, 1.325]}, "charge_+1": {"change_in_formation_energy_meV": [493, 0, -484], "the_same_at_the_conduction_band_meV": [692, 0, -682], "mean_distance_from_O_to_its_1_nearest_O_Å": [1.334, 1.335, 1.335]}, "charge_0": {"change_in_formation_energy_meV": [611, 0, -600], "mean_distance_from_O_to_its_1_nearest_O_Å": [1.346, 1.347, 1.35]}, "(+2/+1)_above_the_valence_band_eV": [0.9, 0.969, 1.034], "(+1/0)_above_the_valence_band_eV": [1.525, 1.406, 1.291]}, "biaxial_strain_on_(0 0 1)": {"strain_%": [-2.0, -1.0, 0.0, 1.0, 2.0], "stress_GPa": [-13.01, -6.29, 0.0, 5.88, 11.37], "volume_change_per_unit_strain": 1.52, "band_gap_eV": [8.594, 8.408, 8.17, 7.843, 7.519], "rise_of_the_valence_top_beyond_its_mean_slope_meV": [222, 88, 0, -2, -6], "charge_+2": {"change_in_formation_energy_meV": [1369, 631, 0, -448, -895], "the_same_at_the_conduction_band_meV": [2217, 1107, 0, -1102, -2197], "mean_distance_from_O_to_its_1_nearest_O_Å": [1.319, 1.321, 1.323, 1.325, 1.327]}, "charge_+1": {"change_in_formation_energy_meV": [1193, 569, 0, -475, -948], "the_same_at_the_conduction_band_meV": [1617, 807, 0, -802, -1599], "mean_distance_from_O_to_its_1_nearest_O_Å": [1.337, 1.336, 1.335, 1.334, 1.333]}, "charge_0": {"change_in_formation_energy_meV": [539, 307, 0, -343, -707], "mean_distance_from_O_to_its_1_nearest_O_Å": [1.371, 1.35, 1.347, 1.348, 1.351]}, "(+2/+1)_above_the_valence_band_eV": [0.794, 0.907, 0.969, 0.942, 0.916], "(+1/0)_above_the_valence_band_eV": [0.752, 1.144, 1.406, 1.539, 1.647], "notes": ["At -2%, the two levels of the charge +1 are in reverse order, so it isn't stable at any Fermi level there."]}, "uniaxial_stress_along_[1 0 0]_unless_another_is_named": {"strain_%": [-1.0, 0.0, 1.0], "stress_GPa": [-4.3, 0.0, 4.23], "volume_change_per_unit_strain": 0.53, "band_gap_eV": [8.242, 8.17, 8.053], "rise_of_the_valence_top_beyond_its_mean_slope_meV": [40, 0, 0], "charge_+2": {"direction": ["[1 0 0]", null, "[0 1 0]"], "change_in_formation_energy_meV": [197, 0, -209], "the_same_at_the_conduction_band_meV": [341, 0, -443], "mean_distance_from_O_to_its_1_nearest_O_Å": [1.324, 1.323, 1.324]}, "charge_+1": {"direction": ["[1 0 0]", null, "[0 1 0]"], "change_in_formation_energy_meV": [141, 0, -238], "the_same_at_the_conduction_band_meV": [213, 0, -355], "mean_distance_from_O_to_its_1_nearest_O_Å": [1.333, 1.335, 1.333]}, "charge_0": {"direction": ["[1 0 0]", null, "[0 1 0]"], "change_in_formation_energy_meV": [106, 0, -132], "mean_distance_from_O_to_its_1_nearest_O_Å": [1.347, 1.347, 1.346]}, "(+2/+1)_above_the_valence_band_eV": [0.913, 0.969, 0.94], "(+1/0)_above_the_valence_band_eV": [1.372, 1.406, 1.512]}}, "run_times": ["HSE06 relaxation and search for lower states of the perfect supercell, in the DFT code (190 atoms): 35 s on one H200.", "HSE06 relaxation and search for lower states, in the DFT code, 3 runs (192 atoms): 24 to 35 s each on one H200.", "HSE06 relaxations and searches for lower states under strain of the perfect supercell, in the DFT code (190 atoms): 43 s on one H100.", "HSE06 relaxations and searches for lower states under strain of the perfect supercell, in the DFT code, 3 runs (190 atoms): 38 to 74 s each on one H200.", "HSE06 relaxations and searches for lower states under strain, in the DFT code, 3 runs (192 atoms): 164 to 184 s each on one H200.", "DD-r²SCAN relaxation and search for lower states of the perfect supercell, in the DFT code (190 atoms): 36 s on one H200.", "DD-r²SCAN relaxation and search for lower states, in the DFT code, 2 runs (192 atoms): 37 to 55 s each on one H200.", "DD-r²SCAN relaxation and search for lower states, in the DFT code (192 atoms): 45 s on one H100.", "r²SCAN relaxation and search for lower states of the perfect supercell, in the DFT code (190 atoms): 118 s on 8 vCPUs (AMD EPYC).", "r²SCAN relaxation and search for lower states, in the DFT code, 3 runs (192 atoms): 93 to 253 s each on 8 vCPUs (AMD EPYC)."]}